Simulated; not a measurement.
{"property": "local vibrational modes of a defect", "host": "hexagonal La₂O₃", "formula": "La2O3", "defect": "Al on a site of La paired with Sr on a site of La", "symbol": "Al_La–Sr_La", "charge": "-1", "space_group_of_the_host": "P-3m1", "series": ["Local modes of Al on a site of La paired with another defect, in hexagonal La₂O₃", "Local modes of Al_La–Sr_La in hexagonal La₂O₃, by charge", "Local modes of Al_La–Sr_La(-1) across hosts"], "method": "Every value is calculated by DFT, and not measured, in the plane-wave PAW program VASP 6.6.1, and is in the meta-GGA r²SCAN unless it's under another method's name. The cell has 70 sites, on the lattice of r²SCAN in our DFT code, with one mean-value k-point, a cutoff of 500 eV and the PAW files Al, La_GW, O_GW_new and Sr_sv_GW. Its charge has a uniform background, and its forces no correction for that. Each run began with a rough one in PBEsol, from neutral atoms, whose mismatch in charge can set off a BRMIX warning there. The form and spin that it starts from were the lowest at this charge in HSE06, in a search of many sites, shapes and spins in our DFT code, on an earlier build, in which this charge is stable for some Fermi levels. That leaves out states whose carrier spreads into the host's bands. Such a search misses a lower form in about 4% of cases. r²SCAN relaxed that start, and moved the light atom (Al#1) by ±0.02 Å along three axes. The other force constants began as the perfect supercell's in r²SCAN, with guessed springs for new bonds. Those that a local mode needs were then calculated, by further moves along it, until at least 95% of it lay along calculated moves. That analysis is by our own code. To compare methods, the screened hybrid HSE06 and the GGAs PBEsol and RPBE were each set to relax the defect in that cell, and to move it there along the highest of those modes, up to three (only the highest of a degenerate set), allowing for a small change in their shape. All keep that one lattice. Each method's own would change its values. There is no dispersion term, spin–orbit coupling, temperature or zero-point expansion of the lattice.", "lab_check": "For modes of heavier atoms, r²SCAN passed a check against 45 measured lines in semiconductors, with none in an oxide. It found no mode for one. Its harmonic values of the rest were 2.0% off on average and 9% at worst, and its changes between defects in one host were 8% off, with the right sign in 269 of the 270 that were over 3%. HSE06 was about 2% off, and PBEsol and RPBE 3 to 4% too low. Over both H and heavier atoms, 45 isotope shifts were 4.6% off. Most of the measured lines were read in abstracts, reviews and tables, and no mode in a gap of the host's bands was among them.", "known_error": "In 95 defects in oxides, nitrides and other crystals with wide gaps, a cell of about twice this size changed local modes by 0.5% on average and 2.6% at most, but for one that relaxed otherwise. A 2×2×2 k-mesh changed those of about 120 defects by 0.2% on average and 3% at most. Harder PAW files at 950 eV changed 115 defects' modes by 0.5% on average and 7% at most. Moving every atom changed three defects' by at most 0.2%. A mode near a band's edge can count as local in one cell and not in another, and one can be missed if it's weakly localised, above all in a gap, or if it lies mostly on a displaced neighbour. Under 1,000 cm⁻¹ HSE06's values, which come from its forces, are now and then rough. ", "definitions": "A local mode here lies outside the perfect crystal's phonon bands (over 1% above their top, or in a gap and 2.5% clear of them), and has at least 30% of its kinetic energy on the light atoms and their neighbours. The defect's other atoms may have modes of their own, which are given apart, and only where they were calculated and lie over 2% above the bands. The point group is that of the atoms within about 3 Å of the defect, to 0.05 Å. Modes that it makes degenerate are given as one, at their mean, since the cell's shape and its k-points can split them, and can lower the point group too. Wavenumbers are harmonic unless they're called anharmonic, and are for each element's commonest isotope. Whether a mode shows in infrared absorption or Raman scattering isn't calculated. A light atom's force constants and own wavenumbers are with every other atom held, along its three principal axes, and aren't lines of a spectrum. Its quartiles are those of the wavenumbers among which its kinetic energy along that axis is shared once all atoms move. Inside the host's bands these are rough, since they rest mostly on the perfect crystal's force constants, and are no sharp lines. A small v is a vacancy.", "structure_in_r²SCAN": {"shape": "One Sr lies on a 7-fold site of La, with 7 O at 2.39 to 2.82 Å. One Al lies 0.84 Å from a 7-fold site of La, with 4 O at 1.79 to 1.80 Å. Those two atoms are 3.35 Å apart.", "point_group": "C1, but within 0.15 Å of Cs", "atoms_Å": {"Al#1": "0.000 0.000 0.000", "O#2": "-1.518 0.890 0.326", "O#3": "0.021 0.003 -1.800", "O#4": "1.559 0.858 0.281", "O#5": "-0.011 -1.789 0.231", "Sr#6": "-1.965 1.169 -2.443"}, "largest_force_left_eV/Å": 0.005}, "electrons_in_r²SCAN": {"net_spin_μB": 0, "least_gap_within_one_spin_at_the_k_point_eV": 4.22, "energies_of_other_net_spins_above_it_unrelaxed_eV": {"2 μB": 4.27}}, "top_of_the_host's_phonon_bands_in_r²SCAN": "552 cm⁻¹, from the force constants of a perfect cell of 120 sites. Those lack the long-range field of the longest longitudinal optical waves, which may lie higher, or in a gap. Without that field a gap among the optical bands can also close, and a mode in it then isn't listed.", "local_modes": [{"r²SCAN_wavenumber_cm⁻¹": 677, "degeneracy": 1, "lies": "23% above the host's phonon bands", "motion": "It mainly stretches O#2–Al#1.", "shares_of_its_kinetic_energy": {"O#2": 0.45, "Al#1": 0.42, "O#4": 0.04, "O#5": 0.03}, "moves_for_a_longest_of_1": {"Al#1": "0.64 -0.35 -0.11", "O#2": "-0.84 0.49 0.23", "O#4": "-0.27 -0.10 -0.05", "O#5": "-0.05 0.25 -0.04"}, "changes_of_bonds_with_those_moves": {"Al#1–O#2": 1.74, "Al#1–O#3": -0.15, "Al#1–O#4": -0.66, "Al#1–O#5": -0.58}, "direction_of_Al#1's_move": "82° from the c axis", "isotopes_in_r²SCAN": [{"change": "¹⁸O in place of ¹⁶O at O#2", "wavenumber_cm⁻¹": 669, "shift_cm⁻¹": -8.6}], "by_method_cm⁻¹": {"r²SCAN": 677, "HSE06": 677, "PBEsol": 651, "RPBE": 656}, "methods'_range_as_%_of_their_mean": 3.9}, {"r²SCAN_wavenumber_cm⁻¹": 664, "degeneracy": 1, "lies": "20% above the host's phonon bands", "motion": "It's mostly a motion of other atoms, with under a tenth of its kinetic energy on Al#1.", "shares_of_its_kinetic_energy": {"O#3": 0.49, "O#5": 0.18, "O#4": 0.12, "O#2": 0.11, "Al#1": 0.09}, "moves_for_a_longest_of_1": {"Al#1": "-0.02 0.07 0.32", "O#2": "-0.40 0.22 0.11", "O#3": "0.04 0.00 -1.00", "O#4": "0.42 0.23 0.10", "O#5": "-0.01 -0.60 0.12"}, "changes_of_bonds_with_those_moves": {"Al#1–O#2": 0.35, "Al#1–O#3": 1.32, "Al#1–O#4": 0.42, "Al#1–O#5": 0.64}, "isotopes_in_r²SCAN": [{"change": "¹⁸O in place of ¹⁶O at O#3", "wavenumber_cm⁻¹": 648, "shift_cm⁻¹": -15.8}], "by_method_cm⁻¹": {"r²SCAN": 664, "HSE06": 666, "PBEsol": 638, "RPBE": 643}, "methods'_range_as_%_of_their_mean": 4.4}, {"r²SCAN_wavenumber_cm⁻¹": 661, "degeneracy": 1, "lies": "20% above the host's phonon bands", "shares_of_its_kinetic_energy": {"Al#1": 0.42, "O#4": 0.3, "O#5": 0.21}, "moves_for_a_longest_of_1": {"Al#1": "-0.46 -0.79 -0.02", "O#2": "-0.04 0.13 0.03", "O#3": "0.03 0.05 -0.07", "O#4": "0.83 0.52 0.21", "O#5": "0.05 0.82 -0.15"}, "changes_of_bonds_with_those_moves": {"Al#1–O#2": 0.11, "Al#1–O#4": 1.77, "Al#1–O#5": -1.61}, "direction_of_Al#1's_move": "89° from the c axis", "by_method_cm⁻¹": {"r²SCAN": 661, "HSE06": 660, "PBEsol": 637, "RPBE": 641}, "methods'_range_as_%_of_their_mean": 3.6}, {"r²SCAN_wavenumber_cm⁻¹": 616, "degeneracy": 1, "lies": "12% above the host's phonon bands", "shares_of_its_kinetic_energy": {"Al#1": 0.3, "O#5": 0.21, "O#4": 0.17, "O#3": 0.14, "O#2": 0.07}, "moves_for_a_longest_of_1": {"Al#1": "0.15 -0.17 0.89", "O#2": "0.47 -0.25 -0.24", "O#3": "-0.05 0.06 -0.80", "O#4": "-0.75 -0.39 -0.30", "O#5": "-0.01 0.95 -0.31"}, "changes_of_bonds_with_those_moves": {"Al#1–O#2": -0.51, "Al#1–O#3": 1.69, "Al#1–O#4": -1.08, "Al#1–O#5": -1.26}, "direction_of_Al#1's_move": "14° from the c axis"}], "light_atoms_in_r²SCAN": [{"atom": "Al#1", "neighbours_Å": {"O#2": 1.79, "O#3": 1.8, "O#4": 1.802, "O#5": 1.804}, "principal_axes": [{"axis": "-0.86 0.46 0.22", "force_constant_eV/Å²": 25.7, "own_wavenumber_cm⁻¹": 509, "quartiles_cm⁻¹": [260, 430, 680]}, {"axis": "-0.49 -0.87 -0.07", "force_constant_eV/Å²": 24.5, "own_wavenumber_cm⁻¹": 497, "quartiles_cm⁻¹": [280, 420, 660]}, {"axis": "0.16 -0.17 0.97", "force_constant_eV/Å²": 20.9, "own_wavenumber_cm⁻¹": 459, "quartiles_cm⁻¹": [280, 430, 620]}]}], "bonds_by_method_Å": {"mean from Al#1 to O#2, O#3, O#4 and O#5": {"r²SCAN": 1.799, "HSE06": 1.798, "PBEsol": 1.811, "RPBE": 1.812}}, "host_crystal": {"primitive_cell_Å": ["3.9352 0.0000 0.0000", "-1.9676 3.4080 0.0000", "0.0000 0.0000 6.1270"], "supercell_matrices": {"70 sites": [[2, -1, 0], [-1, -3, -1], [1, 3, -1]]}}, "run_times": ["r²SCAN relaxation, force constants and local modes, in VASP, in the small cell (70 atoms): 9,493 s on 16 vCPUs (AMD EPYC).", "HSE06 relaxation and displacements, in VASP, in the small cell (70 atoms): 6,541 s on 32 vCPUs (AMD EPYC).", "PBEsol relaxation and displacements, in VASP, in the small cell (70 atoms): 1,608 s on 16 vCPUs (AMD EPYC).", "RPBE relaxation and displacements, in VASP, in the small cell (70 atoms): 1,768 s on 16 vCPUs (Intel Xeon).", "r²SCAN single point at another spin, in VASP, in the small cell (70 atoms): 642 s on 16 vCPUs (AMD EPYC)."]}